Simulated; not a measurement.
{"film": "amorphous In–Zn oxide (In:Zn = 2:1)", "defect": "an added N₂ molecule", "series": "N₂ molecules in amorphous In–Zn oxide (In:Zn = 2:1), from site to site", "method": "Plane-wave PAW DFT in our DFT code, at the one k-point (¼, ¼, ¼) and at the film's own fixed lattice. r²SCAN found the structures, with the middle of a smooth cutoff at 330 eV in the searches and then at 540 eV. HSE06, DD-PBE0 and HISS are single points at those structures, at 510 eV. DD-PBE0 has 1/ε∞ = 0.246 of exact exchange, by the film's calculated ε∞, and HISS is a double range-separated hybrid. An even number of electrons was relaxed without spin, and then tested for a lower magnetic state in r²SCAN, but not in the hybrids. \"HSE06, relaxed\" is no single point, but has each structure converged again in HSE06. At each charge DFT relaxed starting structures about the site. Where a first round of those gave a form of the wanted sort, with an even number of electrons, a learned potential proposed more. The lowest form of that sort was taken, which needn't be the lowest in the cell. Where hops were searched, it then settled, step by step, into any lower minimum that it reaches with its charge kept, either over less than 0.2 eV or, if that minimum is no hop away, by a way no higher than its lowest hop. The film wasn't annealed about it. Only whole, neutral N₂ was searched. The first starts lay within about 3.5 Å of the chosen O, and were followed wherever they relaxed to. No dispersion correction was added, which would lower a molecule's energy in the film. Its turning and rattling are treated as harmonic vibrations, which is crude in a wide void. A formation energy counts from the free molecule at rest. The edges are from a 2×2×2 mesh through Γ. Electrons that spread over more than a quarter of the atoms are the band's, and give no value. Atoms' charges and spins, lengths and harmonic wavenumbers are r²SCAN's, the last with all but the defect's own atoms held. A free energy adds the ideal gases, those atoms' modes and an O₂'s spin states, less the chosen O's three modes for each O of the film that those atoms include or replace, and no other change in the film's vibrations or edges. To see whether the glass itself had relaxed, each of r²SCAN's forms was undone and relaxed, which can miss a gain. A form one hop away wasn't, and may include one. It's the end of a hop that was recorded, and others may end lower. In, Ga and Zn count as bonded to O, F or N within 2.65, 2.35 and 2.5 Å, and to Cl within 0.35 more. Two anions are bonded within 2.1 Å, or 2.3 with Cl. A metal's count of O leaves out an added O₂. Its bond to O is broken or made if it passes that length by 0.15 Å on both sides. Coordinates are in Å from the middle of the defect's anions, or from the O that has most of a lone hole, as are a form's distances to the chosen site and to other forms. The film's change leaves out any atom that is added or taken out, with its bonds.", "film's_making": "The film is modelled by 8 cubic, periodic and stoichiometric cells of 168 atoms, with no surface and no hydrogen of their own. A learned potential cooled each from a melt, at 30 K/ps from 1,900 to 700 K, at no pressure. Most compositions were cooled more slowly, but those like this one then tend to crystallise. r²SCAN relaxed the cells to zero pressure, though a cube keeps a shear stress of about 1 GPa, and aged them: it put a vacancy (neutral, and +2) or a proton at each O, or a hydride beside each metal atom, relaxed, undid that and relaxed again, and kept any form that was over 0.04 eV lower with no O–O or metal–metal bond. A wider search can still find lower ones. A sputtered or ALD film isn't made so, and its structure may differ.", "known_errors": "At 30 sites of ten such defects in three compositions, r²SCAN's search was repeated with up to twice the starts and other random shakes. Of their 55 forms, 51 kept their energy within 0.05 eV. The other four differed by 0.3 to 0.5 eV (20 to 35% of r²SCAN's mean gap), two each way, so a search can miss a lower form. In cells four times as large, relaxed again in r²SCAN at the lower cutoff and with no new search, 55 formation energies moved by 0.13 eV, and 39 levels by 0.12 (root mean squares; both about 9% of that gap). Those of charged added O, of two holes and of two trapped electrons moved by up to 0.5. At the same structures, 16 r²SCAN levels differed in VASP by 0.04 eV, and 47 formation energies by 0.08 (root mean squares; 3 and 6% of that gap).", "lab_check": "No energy or level of this defect in an amorphous film was compared with a measurement, so those and their trends with composition are unchecked.", "cell": {"atoms": "In48 Zn24 O96", "side_Å": 13.05, "film's_density_g/cm³": 6.48}, "site": "cell 1, site 114, an O that was chosen beside its cell's widest void", "cell's_gap_eV": {"r²SCAN": 0.94, "HSE06": 1.98, "DD-PBE0": 2.62, "HISS": 2.84, "HSE06, relaxed": 2.05}, "charges": [{"charge": "0", "starting_structures": "27", "it_is": "an N₂ molecule", "bonds": ["N–N at 1.094 Å"], "its_anions": [{"atom": "N", "its_metals_(and_how_many_O_each_has)": "none", "Bader_charge_e": -0.03}, {"atom": "N", "its_metals_(and_how_many_O_each_has)": "none", "Bader_charge_e": -0.05}], "from_the_chosen_site_Å": 2.54, "film's_change": {"furthest_move": "O by 0.18 Å"}, "atoms_within_3.5_Å_xyz": "N 0.14 0.00 -0.53; N -0.14 0.00 0.53; O 1.85 1.95 0.18; O -2.39 -1.08 -0.79; O -0.07 -2.92 0.70; In -0.92 -2.57 -1.30; O -1.23 2.63 0.85; In 1.83 1.11 2.18; In -0.54 -1.77 2.68; Zn -0.13 0.33 -3.27; O 1.35 -0.86 2.95; In 3.18 0.73 -0.84; O 2.90 -1.35 -1.15; In -1.08 3.10 -1.15; O -0.24 2.14 -2.75", "its_own_atoms'_wavenumbers_cm⁻¹": [2383, 219, 190, 139, 96, 78], "formation_energy_eV": {"r²SCAN": 0.44, "HSE06": 0.77, "DD-PBE0": 0.75, "HISS": 0.61, "HSE06, relaxed": 0.76}, "to_add_for_a_free_energy_eV": {"against": "1 bar of N₂", "100 °C": 0.55}}], "note_on_the_runs": "A run of rough relaxations has up to four, with the time of all and the steps of the longest.", "run_times": ["rough r²SCAN relaxations of a search, in our DFT code, 9 runs (168 to 170 atoms): 57 to 1,918 s each on 4 vCPUs (AMD EPYC, Intel Xeon).", "relaxations with a learned potential, and not DFT (170 atoms): 7 s on one shared H100.", "r²SCAN relaxation and single point, in our DFT code, 2 runs (168 to 170 atoms): 217 to 427 s each on 8 vCPUs (AMD EPYC, Intel Xeon).", "single points in HSE06, DD-PBE0, HISS, with the search for lower states, in our DFT code (170 atoms): 53 s on one H100.", "HSE06 relaxation and single point, in our DFT code (170 atoms): 25 s on one H100.", "r²SCAN force constants by finite differences, in our DFT code, 2 runs (168 to 170 atoms): 210 to 778 s each on 8 vCPUs (AMD EPYC, Intel Xeon).", "the molecule N₂ in each method, with its modes, in our DFT code (2 atoms): 221 s on 8 vCPUs (AMD EPYC 9755).", "single points in HSE06, DD-PBE0, HISS, with the search for lower states, in our DFT code (168 atoms): 57 s on one H200.", "HSE06 relaxation and single point, in our DFT code (168 atoms): 25 s on one H200.", "single points in r²SCAN, HSE06, DD-PBE0, HISS, with the search for lower states, in our DFT code (168 atoms): 126 s on one H200.", "single points in HSE06, with the search for lower states, in our DFT code (168 atoms): 40 s on one H200."]}